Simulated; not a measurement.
{"formula": "FrSc5S8", "space_group": "C2/m", "property": "orbital make-up of the electronic states", "method": {"name": "r²SCAN, with Löwdin's projections of the states", "program": "our DFT code", "known_error": "In our tests on 61 crystals, our DFT code and VASP agreed within 0.05 eV on a centre and 1 point on a share nine times in ten, but another choice of orbitals often changes a share by 10 to 60% of itself, and typically moves a centre by 0.1 eV, or by 0.3 for an early metal's d and 0.7 for a metal's p."}, "notes": ["Our DFT code projects the states on free atoms' orbitals, made orthogonal by Löwdin's method, and our own script averages over energy, so counts and shares are approximate.", "A shell's centre is the mean energy of the middle 80% of its filled states, over all its element's atoms, and its marks are the means around their 10% and 90% points. Its count includes its share of the bonds, so a formally empty shell has one too.", "Energies are from the valence-band top, and states are counted down to −17 eV. A shell may have gaps between its marks, so its centre is a mean and needn't be a level. Weight in a distant band can pull a mark far out, and the centre too.", "The shares of the highest filled and the lowest empty state are means over any states that are degenerate with them. Those within 0.3 eV can differ, since a flatter band nearby can outweigh that state.", "The rest of the states lies in shells that aren't named, such as most elements' outer s, or in no orbital, as between the atoms. Most metals' empty p shells aren't projected on, so their neighbours' counts and shares take in part of that weight.", "The d shell of Sc is wide enough to take in part of the neighbours' states, so its weight in the filled states can be too high.", "The values leave out spin–orbit coupling.", "The remaining notes are on the crystal's structure and ground state.", "Nearly all the compounds of Fr from which the hull is built are copies of like elements' compounds, so a missing competing phase is likelier than usual.", "The gap in r²SCAN is typically 20 to 30% too narrow, by our tests."], "structure": {"cell": {"a": 19.185, "b": 3.752, "c": 9.375, "beta": 104.47}, "sites": [["Fr", "2a", 0, 0, 0], ["Sc", "2d", 0, 0.5, 0.5], ["Sc", "4i", 0.1577, 0, 0.4672], ["Sc", "4i", 0.2051, 0, 0.8414], ["S", "4i", 0.0779, 0, 0.6502], ["S", "4i", 0.2653, 0, 0.3462], ["S", "4i", 0.3297, 0, 0.0123], ["S", "4i", 0.4139, 0, 0.6723]], "relaxed_in": "r²SCAN", "starting_structure": "a guess, made by putting other elements into another crystal's structure, with its cell estimated from like compounds, by learned potentials and a fit to DFT's volumes"}, "values": {"filled_shells": {"Sc 3d": {"electrons_per_atom": 1.6, "centre_eV": null, "lower_mark_eV": null, "upper_mark_eV": -1.1}, "S 3p": {"electrons_per_atom": 4.8, "centre_eV": -2.0, "lower_mark_eV": -3.5, "upper_mark_eV": -0.8}}, "shares_within_0.3_eV_of_the_valence_band_top_percent": {"S 3p": 93, "Sc 3d": 5, "the rest": 2}, "shares_within_0.3_eV_of_the_conduction_band_bottom_percent": {"Sc 3d": 84, "S 3p": 8, "the rest": 8}, "shares_of_the_highest_filled_state_percent": {"S 3p": 97, "Sc 3d": 1, "the rest": 1}, "shares_of_the_lowest_empty_state_percent": {"Sc 3d": 86, "S 3p": 6, "the rest": 8}}, "ground_state": {"method": "r²SCAN", "program": "our DFT code", "energy_above_hull_meV_per_atom": 0, "magnetic_order": "none"}, "notes_on_the_results": {"notes": ["Part of Sc 3d lies far down, among the s bands, which pull its lower mark down to −9.0 eV, and can pull its centre too, which comes out at −2.55 eV, so neither is given as a value."]}, "run_times": {"this_property": ["Our DFT code, r²SCAN single point with density of states (14 atoms, 147 k-points, 1,350-point k-mesh for the density of states): 91 s on 16 vCPUs (Intel Xeon)."]}}